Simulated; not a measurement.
{"title": "Ordered monolayers of R–NH₂ (R = phenyl) on bare monoclinic ZrO₂(-111)", "method": "Plane-wave PAW DFT in VASP 6.6.1, at 0 K with no vibrations. rev-vdW-DF2 relaxed the structures, and r²SCAN+rVV10, optB88-vdW and BEEF-vdW are single points on those. The three vdW-DFs use VASP's recommended PAW datasets at 500 eV, and r²SCAN+rVV10 harder ones at 600 eV. The single points have real-space projectors, a dipole correction and on a metal a finer mesh of k-points than the relaxations. Smearing is Gaussian, of 0.15 eV on a metal and otherwise 0.03, and energies are extrapolated to none. At each density, rigid molecules with extended chains were packed from random starts, the learned potential PET-MAD-S with D3 relaxed and varied the best of those, and DFT relaxed the lowest few. The free molecule is the lowest of up to four conformers, with its chain extended. A second search on the potential began from the lowest arrangements of the heads and their protons that it had found with ethyl tails.", "known_errors": "This kind of calculation missed our marks against measured monolayers, each of which was compared at its measured density, or else at the one with the lowest energy per molecule. For 33 layers the change of work function was off by 0.5 to 0.6 eV (69 to 87%, by the functional), mostly too negative, which is about as poor as guessing one value. Only 8 of those were measured from a clean face, and there rev-vdW-DF2 was off by 0.4 eV (56%). The tilts of 22 were off by 23° (109%), mostly too large. The thicknesses of 13 were off by 18%, and the densities of 18 by 19%, both mostly too small. The energies are unchecked. A second, harder search of 55 random layers found a packing over 0.1 eV lower for 3 of them, by up to 0.3 eV (16%). It moved their changes of work function, which depend strongly on the packing, by about 0.14 eV (12%) on average, and by up to 1.6 eV. Finer k-points moved 16 layers' energies by at most 0.02 eV (0.3% on average). The layer is a perfect crystal with at most three molecules in its cell, on a flat face. So small a cell can space the heads unevenly, which overstates a layer's crowding. A real layer has disordered chains, domains and pinholes, and may rebuild the face, as thiolates do on Cu, Ag and Au by binding adatoms. The search started from the stated form of the head, with acidic protons free to move, so another form may be lower. No barrier to forming the layer, or to its falling apart, was calculated. The energies leave out the entropy that a gas loses on binding, and any solvent, so they don't by themselves say which density forms. ", "face": {"name": "bare monoclinic ZrO₂(-111)", "made": "The slab was cut from the bulk crystal, with 3 trilayers, of which the lowest is held. Its back is bare and relaxed. It keeps the lattice constants of r²SCAN+rVV10, and was relaxed again in each layer's own cell."}, "molecule": {"formula": "C₆H₇N", "smiles": "Nc1ccccc1", "R": "phenyl"}, "equation": "R–NH₂ → RNH₂*", "notation": "* marks what is on the face, and a negative energy is downhill from the clean face and the gas. A tilt is from the face's normal, and the thickness runs from the clean face's highest atom to each molecule's highest, both other than H, and is averaged over the cell's molecules. The change of work function is that of the vacuum level over the face, against that under the slab. It leaves out band bending.", "layers": [{"molecules_per_nm²": 4.51, "area_per_molecule_Å²": 22.2, "molecules_in_the_cell": 2, "k_points": "3×3", "energy_of_the_equation_per_molecule_eV": {"rev-vdW-DF2": -1.19, "r²SCAN+rVV10": -1.32, "optB88-vdW": -1.4, "BEEF-vdW": -0.77}, "energy_per_area_in_rev-vdW-DF2_eV_per_nm²": -5.4, "change_of_work_function_eV": {"rev-vdW-DF2": -1.62, "r²SCAN+rVV10": -1.6, "optB88-vdW": -1.63, "BEEF-vdW": -1.6}, "tilt_of_each_tail_degrees": [28, 30], "thickness_Å": 4.9, "each_molecule's_bonds_to_the_face_Å": ["N–Zr 2.52", "N–Zr 2.46"], "packings_relaxed_with_the_potential": 240, "DFT's_other_packings_above_it_eV_per_molecule": [0.08, 0.16]}, {"molecules_per_nm²": 2.25, "area_per_molecule_Å²": 44.3, "molecules_in_the_cell": 1, "k_points": "3×3", "energy_of_the_equation_per_molecule_eV": {"rev-vdW-DF2": -1.54, "r²SCAN+rVV10": -1.67, "optB88-vdW": -1.74, "BEEF-vdW": -1.15}, "energy_per_area_in_rev-vdW-DF2_eV_per_nm²": -3.5, "change_of_work_function_eV": {"rev-vdW-DF2": -1.13, "r²SCAN+rVV10": -1.13, "optB88-vdW": -1.14, "BEEF-vdW": -1.12}, "tilt_of_each_tail_degrees": [64], "thickness_Å": 3.1, "each_molecule's_bonds_to_the_face_Å": ["N–Zr 2.45"], "packings_relaxed_with_the_potential": 195, "DFT's_other_packings_above_it_eV_per_molecule": [0.08, 0.14]}], "between_the_densities": {"molecules_per_nm²_with_the_lowest_energy_per_molecule": {"rev-vdW-DF2": 2.25, "r²SCAN+rVV10": 2.25, "optB88-vdW": 2.25, "BEEF-vdW": 2.25}, "one_density_is_within_0.05_eV_of_the_lowest_in_every_method": true, "energy_of_each_added_molecule_eV": {"from 2.25 to 4.51 per nm²": {"rev-vdW-DF2": -0.8, "r²SCAN+rVV10": -1.0, "optB88-vdW": -1.1, "BEEF-vdW": -0.4}}, "note": "An added molecule's energy is a small difference between two layers, which magnifies their errors several times."}, "structure_of_one_layer": {"molecules_per_nm²": 4.51, "cell_Å": [[6.32, 3.705, 0.0], [-5.65, 3.705, 0.0], [0.0, 0.0, 36.0]], "atoms_Å": ["O -3.97 3.23 1.00 held", "O 5.03 4.15 1.45 held", "O -1.21 4.24 1.54 held", "Zr -2.44 2.35 1.90 held", "O 2.58 4.36 1.93 held", "Zr 3.83 2.60 2.15 held", "Zr 0.66 3.83 2.43 held", "O 1.80 2.03 2.14 held", "Zr 0.59 0.35 2.43 held", "O 0.23 5.85 2.95 held", "O -0.56 2.26 3.15 held", "O -3.38 3.10 3.50 held", "O 3.75 2.91 4.15", "O 1.03 3.91 4.52", "O 0.25 0.30 4.74", "Zr -0.11 5.77 5.06", "O -1.38 4.16 5.33", "Zr -0.28 2.27 5.33", "Zr -3.37 3.57 5.53", "O -2.25 1.72 5.54", "Zr 2.79 3.84 5.77", "O 1.79 1.86 6.11", "O 1.64 5.69 6.33", "O 4.59 3.03 6.64", "O -0.33 2.52 7.39", "O -3.09 3.59 7.75", "O 2.44 3.72 7.87", "Zr 1.43 1.76 8.38", "O 0.25 0.08 8.95", "Zr 2.04 5.71 8.52", "Zr 4.51 3.27 8.62", "O 0.02 5.14 8.60", "Zr -1.20 3.54 8.98", "O -2.36 1.55 9.30", "O -2.34 5.48 9.43", "O 0.46 2.73 9.85", "N -4.88 1.37 10.88", "C -4.21 1.40 12.13", "C -4.53 2.38 13.08", "C -3.89 2.40 14.32", "C -2.91 1.45 14.62", "C -2.58 0.49 13.67", "C -3.23 0.45 12.43", "H -5.16 0.39 10.60", "H -5.76 1.90 10.95", "H -5.30 3.12 12.85", "H -4.16 3.16 15.05", "H -2.39 1.48 15.58", "H -1.80 -0.25 13.89", "H -3.00 -0.34 11.70", "N -1.90 3.39 11.33", "C -1.13 3.45 12.53", "C -1.41 4.43 13.49", "C -0.72 4.44 14.70", "C 0.24 3.47 14.97", "C 0.54 2.51 13.99", "C -0.14 2.49 12.78", "H -2.22 2.43 11.15", "H -2.72 4.00 11.39", "H -2.20 5.16 13.29", "H -0.96 5.20 15.45", "H 0.78 3.47 15.91", "H 1.31 1.76 14.19", "H 0.09 1.76 12.00"]}, "run_times": ["rev-vdW-DF2 relaxation of a molecule in VASP, with the learned potential PET-MAD-S choosing the steps (14 atoms): 173 s on 32 vCPUs (AMD EPYC).", "single points of a molecule in VASP, in rev-vdW-DF2, optB88-vdW, BEEF-vdW (14 atoms): 214 s on 32 vCPUs (AMD EPYC).", "single points of a molecule in VASP, in r²SCAN+rVV10 (14 atoms): 139 s on 32 vCPUs (AMD EPYC).", "search over packings with the learned potential PET-MAD-S and D3, 6 runs (56 to 64 atoms): 229 to 416 s each on 32 vCPUs (AMD EPYC, Intel Xeon).", "rev-vdW-DF2 relaxation in VASP, with the learned potential PET-MAD-S choosing the steps, 3 runs (64 atoms): 421 to 510 s each on 32 vCPUs (AMD EPYC).", "rev-vdW-DF2 relaxation in VASP, with the learned potential PET-MAD-S choosing the steps, 6 runs (36 to 50 atoms): 428 to 753 s each on 16 vCPUs (AMD EPYC).", "single points in VASP, in rev-vdW-DF2, optB88-vdW, BEEF-vdW (64 atoms): 584 s on 32 vCPUs (AMD EPYC).", "single points in VASP, in r²SCAN+rVV10, 3 runs (36 to 64 atoms): 521 to 779 s each on 32 vCPUs (AMD EPYC).", "single points in VASP, in rev-vdW-DF2, with spin (64 atoms): 464 s on 32 vCPUs (AMD EPYC).", "single points in VASP, in rev-vdW-DF2, optB88-vdW, BEEF-vdW, 2 runs (36 to 50 atoms): 695 to 780 s each on 16 vCPUs (AMD EPYC, Intel Xeon).", "search over packings with the learned potential PET-MAD-S and D3, 6 runs (46 to 50 atoms): 144 to 460 s each on 16 vCPUs (AMD EPYC, Intel Xeon).", "single points in VASP, in rev-vdW-DF2, with spin (50 atoms): 387 s on 16 vCPUs (AMD EPYC)."]}